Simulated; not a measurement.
{"series": "Ordered monolayers: R–COOH → RCOO* + H*; bare RuO₂(110); 2.55 molecules per nm²", "what_changes": "the tail", "about": "These values are gathered from the members' own records, and the series may have further members that aren't given here. A pair of members is compared in the methods that have both. The methods disagree on it if two put it in opposite orders, each by more than any stated margin, and it's otherwise too close to tell if one is within that margin. Signs are counted likewise. A percentage is null where the mean size is within the margin. Agreement between methods doesn't show that they're right.", "quantities": [{"quantity": "the energy of the equation, per molecule, in eV", "methods_and_checks": ["Plane-wave PAW DFT in VASP 6.6.1, at 0 K with no vibrations. rev-vdW-DF2 relaxed the structures, and r²SCAN+rVV10, optB88-vdW and BEEF-vdW are single points on those. These calculations missed our marks against measured monolayers, as their changes of work function are off by 69 to 87%, mostly too negative, and their energies are unchecked. A second, harder search of 55 random layers found a packing over 0.1 eV lower for 3 of them, by up to 0.3 eV (16%). It moved their changes of work function, which depend strongly on the packing, by about 0.14 eV (12%) on average, and by up to 1.6 eV."], "members": [{"member": "R = butyl", "note": "A run with spin in rev-vdW-DF2, on the relaxations' k-points, kept 1.2 μB a cell, which the values leave out.", "rev-vdW-DF2": -3.06, "r²SCAN+rVV10": -3.28, "optB88-vdW": -3.31, "BEEF-vdW": -2.55}, {"member": "R = phenyl", "note": "A run with spin in rev-vdW-DF2, on the relaxations' k-points, kept 1.2 μB a cell, which the values leave out.", "rev-vdW-DF2": -2.89, "r²SCAN+rVV10": -3.15, "optB88-vdW": -3.08, "BEEF-vdW": -2.45}, {"member": "R = octyl", "note": "A run with spin in rev-vdW-DF2, on the relaxations' k-points, kept 1.2 μB a cell, which the values leave out.", "rev-vdW-DF2": -3.29, "r²SCAN+rVV10": -3.52, "optB88-vdW": -3.64, "BEEF-vdW": -2.77}, {"member": "R = 1H,1H,2H,2H-perfluorodecyl", "note": "A run with spin in rev-vdW-DF2, on the relaxations' k-points, kept 1.2 μB a cell, which the values leave out.", "rev-vdW-DF2": -3.39, "r²SCAN+rVV10": -3.77, "optB88-vdW": -3.96, "BEEF-vdW": -3.14}, {"member": "R = dodecyl", "note": "A run with spin in rev-vdW-DF2, on the relaxations' k-points, kept 1.2 μB a cell, which the values leave out.", "rev-vdW-DF2": -3.59, "r²SCAN+rVV10": -3.81, "optB88-vdW": -4.09, "BEEF-vdW": -3.07}, {"member": "R = octadecyl", "note": "A run with spin in rev-vdW-DF2, on the relaxations' k-points, kept 1.2 μB a cell, which the values leave out.", "rev-vdW-DF2": -4.06, "r²SCAN+rVV10": -4.31, "optB88-vdW": -4.76, "BEEF-vdW": -3.39}], "agreement": {"margin": 0.1, "all methods": {"on_each_member's_sign": {"agree": 6, "disagree": 0}, "on_each_pair's_order": {"agree": 12, "disagree": 0, "too_close_to_tell": 3}}, "r²SCAN+rVV10 against rev-vdW-DF2": {"on_each_member's_sign": {"agree": 6, "disagree": 0}, "on_each_pair's_order": {"agree": 13, "disagree": 0, "too_close_to_tell": 2}, "mean_difference": -0.26, "mean_absolute_difference_as_percent_of_the_mean_size": 7.7, "mean_absolute_difference_in_changes_between_members_as_percent_of_their_mean_size": 12.5}, "optB88-vdW against rev-vdW-DF2": {"on_each_member's_sign": {"agree": 6, "disagree": 0}, "on_each_pair's_order": {"agree": 14, "disagree": 0, "too_close_to_tell": 1}, "mean_difference": -0.427, "mean_absolute_difference_as_percent_of_the_mean_size": 12.6, "mean_absolute_difference_in_changes_between_members_as_percent_of_their_mean_size": 48.5}, "BEEF-vdW against rev-vdW-DF2": {"on_each_member's_sign": {"agree": 6, "disagree": 0}, "on_each_pair's_order": {"agree": 12, "disagree": 0, "too_close_to_tell": 3}, "mean_difference": 0.485, "mean_absolute_difference_as_percent_of_the_mean_size": 14.3, "mean_absolute_difference_in_changes_between_members_as_percent_of_their_mean_size": 31.2}}}, {"quantity": "the change of work function, in eV", "methods_and_checks": ["Plane-wave PAW DFT in VASP 6.6.1, at 0 K with no vibrations. rev-vdW-DF2 relaxed the structures, and r²SCAN+rVV10, optB88-vdW and BEEF-vdW are single points on those. These calculations missed our marks against measured monolayers, as their changes of work function are off by 69 to 87%, mostly too negative, and their energies are unchecked. A second, harder search of 55 random layers found a packing over 0.1 eV lower for 3 of them, by up to 0.3 eV (16%). It moved their changes of work function, which depend strongly on the packing, by about 0.14 eV (12%) on average, and by up to 1.6 eV."], "members": [{"member": "R = butyl", "note": "A run with spin in rev-vdW-DF2, on the relaxations' k-points, kept 1.2 μB a cell, which the values leave out.", "rev-vdW-DF2": -0.99, "r²SCAN+rVV10": -0.9, "optB88-vdW": -0.96, "BEEF-vdW": -0.87}, {"member": "R = phenyl", "note": "A run with spin in rev-vdW-DF2, on the relaxations' k-points, kept 1.2 μB a cell, which the values leave out.", "rev-vdW-DF2": -1.38, "r²SCAN+rVV10": -1.32, "optB88-vdW": -1.38, "BEEF-vdW": -1.28}, {"member": "R = octyl", "note": "A run with spin in rev-vdW-DF2, on the relaxations' k-points, kept 1.2 μB a cell, which the values leave out.", "rev-vdW-DF2": -0.94, "r²SCAN+rVV10": -0.86, "optB88-vdW": -0.91, "BEEF-vdW": -0.82}, {"member": "R = 1H,1H,2H,2H-perfluorodecyl", "note": "A run with spin in rev-vdW-DF2, on the relaxations' k-points, kept 1.2 μB a cell, which the values leave out.", "rev-vdW-DF2": 0.22, "r²SCAN+rVV10": 0.31, "optB88-vdW": 0.25, "BEEF-vdW": 0.34}, {"member": "R = dodecyl", "note": "A run with spin in rev-vdW-DF2, on the relaxations' k-points, kept 1.2 μB a cell, which the values leave out.", "rev-vdW-DF2": -0.96, "r²SCAN+rVV10": -0.88, "optB88-vdW": -0.93, "BEEF-vdW": -0.84}, {"member": "R = octadecyl", "note": "A run with spin in rev-vdW-DF2, on the relaxations' k-points, kept 1.2 μB a cell, which the values leave out.", "rev-vdW-DF2": -0.99, "r²SCAN+rVV10": -0.92, "optB88-vdW": -0.98, "BEEF-vdW": -0.88}], "agreement": {"margin": 0.3, "all methods": {"on_each_member's_sign": {"agree": 5, "disagree": 0, "too_close_to_tell": 1}, "on_each_pair's_order": {"agree": 9, "disagree": 0, "too_close_to_tell": 6}}, "r²SCAN+rVV10 against rev-vdW-DF2": {"on_each_member's_sign": {"agree": 5, "disagree": 0, "too_close_to_tell": 1}, "on_each_pair's_order": {"agree": 9, "disagree": 0, "too_close_to_tell": 6}, "mean_difference": 0.0783, "mean_absolute_difference_as_percent_of_the_mean_size": 8.6, "mean_absolute_difference_in_changes_between_members_as_percent_of_their_mean_size": 2.6}, "optB88-vdW against rev-vdW-DF2": {"on_each_member's_sign": {"agree": 5, "disagree": 0, "too_close_to_tell": 1}, "on_each_pair's_order": {"agree": 9, "disagree": 0, "too_close_to_tell": 6}, "mean_difference": 0.0217, "mean_absolute_difference_as_percent_of_the_mean_size": 2.4, "mean_absolute_difference_in_changes_between_members_as_percent_of_their_mean_size": 2.6}, "BEEF-vdW against rev-vdW-DF2": {"on_each_member's_sign": {"agree": 5, "disagree": 0, "too_close_to_tell": 1}, "on_each_pair's_order": {"agree": 9, "disagree": 0, "too_close_to_tell": 6}, "mean_difference": 0.115, "mean_absolute_difference_as_percent_of_the_mean_size": 12.6, "mean_absolute_difference_in_changes_between_members_as_percent_of_their_mean_size": 1.6}}}]}